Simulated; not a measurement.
{"series": "Adsorption of the compounds MCp2 on hydroxylated monoclinic HfO₂(-111), with 2.3 terminal OH and 2.3 bridging OH per nm²", "what_changes": "the central atom M", "about": "These values are gathered from the members' own records, and the series may have further members that aren't given here. A pair of members is compared in the methods that have both. The methods disagree on it if two put it in opposite orders, each by more than any stated margin, and it's otherwise too close to tell if one is within that margin. Signs are counted likewise. A percentage is null where the mean size is within the margin. Agreement between methods doesn't show that they're right.", "quantities": [{"quantity": "adsorption energy, in eV", "methods_and_checks": ["Plane-wave PAW DFT, with one adsorbate in a periodic slab's cell. A learned potential proposed the poses, r²SCAN+rVV10 relaxed the best, and the other functionals took its lowest structure, which they relaxed again on metals and left as it was elsewhere, so another form may be lower in them. Each value is for the lowest structure found in which the adsorbate stays whole, counted from the clean slab and the free adsorbate, and is negative for binding. A member that reacted in every start, or in effect in its lowest structure, is missing. Reactions weren't searched for and no barrier was calculated, so a member with no remark on a lower product may be only metastable too. Members can also differ in their cell, as each one's coverage shows, and unlike surfaces in their slab's thickness and in how fully they're ended."], "members": [{"member": "MgCp2", "note": "0.8 per nm²; Mg bonded to the surface's O at 1.94 Å, with 6 Mg–C bonds much stretched; its class is unchecked against measurements; its own record has a doubt", "r²SCAN+rVV10": -1.99, "rev-vdW-DF2": -1.68, "RPBE-D3": -1.81, "HSE06-D3": -2.17, "ωB97M-V": -2.04}, {"member": "CoCp2", "note": "0.8 per nm²; C bonded to the surface's Hf at 2.69 Å; its class is unchecked against measurements", "r²SCAN+rVV10": -1.0, "rev-vdW-DF2": -0.8, "RPBE-D3": -0.82, "HSE06-D3": -1.02, "ωB97M-V": -0.96}, {"member": "NiCp2", "note": "0.8 per nm²; C bonded to the surface's Hf at 2.79 Å; its class is unchecked against measurements", "r²SCAN+rVV10": -0.92, "rev-vdW-DF2": -0.71, "RPBE-D3": -0.73, "HSE06-D3": -0.97, "ωB97M-V": -0.95}, {"member": "RuCp2", "note": "0.8 per nm²; C bonded to the surface's Hf at 2.86 Å; its class is unchecked against measurements", "r²SCAN+rVV10": -0.82, "rev-vdW-DF2": -0.6, "RPBE-D3": -0.66, "HSE06-D3": -0.9, "ωB97M-V": -0.85}], "agreement": {"margin": 0.05, "all methods": {"on_each_member's_sign": {"agree": 4, "disagree": 0}, "on_each_pair's_order": {"agree": 5, "disagree": 0, "too_close_to_tell": 1}}, "rev-vdW-DF2 against r²SCAN+rVV10": {"on_each_member's_sign": {"agree": 4, "disagree": 0}, "on_each_pair's_order": {"agree": 6, "disagree": 0}, "mean_difference": 0.235, "mean_absolute_difference_as_percent_of_the_mean_size": 19.9, "mean_absolute_difference_in_changes_between_members_as_percent_of_their_mean_size": 9.5}, "RPBE-D3 against r²SCAN+rVV10": {"on_each_member's_sign": {"agree": 4, "disagree": 0}, "on_each_pair's_order": {"agree": 6, "disagree": 0}, "mean_difference": 0.177, "mean_absolute_difference_as_percent_of_the_mean_size": 15.0, "mean_absolute_difference_in_changes_between_members_as_percent_of_their_mean_size": 2.5}, "HSE06-D3 against r²SCAN+rVV10": {"on_each_member's_sign": {"agree": 4, "disagree": 0}, "on_each_pair's_order": {"agree": 5, "disagree": 0, "too_close_to_tell": 1}, "mean_difference": -0.0825, "mean_absolute_difference_as_percent_of_the_mean_size": 7.0, "mean_absolute_difference_in_changes_between_members_as_percent_of_their_mean_size": 14.2}, "ωB97M-V against r²SCAN+rVV10": {"on_each_member's_sign": {"agree": 4, "disagree": 0}, "on_each_pair's_order": {"agree": 5, "disagree": 0, "too_close_to_tell": 1}, "mean_difference": -0.0175, "mean_absolute_difference_as_percent_of_the_mean_size": 3.2, "mean_absolute_difference_in_changes_between_members_as_percent_of_their_mean_size": 7.5}}}]}